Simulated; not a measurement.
{"formula": "Rb3OsO5", "space_group": "Cmcm", "property": "effective masses", "method": {"name": "r²SCAN without spin–orbit coupling or phonons, as the bare bands' conductivity masses, averaged over each edge's carriers at 300 K", "program": "The DFT code and BoltzTraP2 26.3.1", "known_error": "We have no test on magnets or on bands as narrow as its holes', whose masses depend strongly on the functional, and whose real carriers often hop as small polarons."}, "notes": ["A carrier's mass is the harmonic mean over directions.", "The distance to the next band is the least at one k-point, among the states within 0.1 eV of the edge.", "Spin–orbit coupling on its heavy atoms can change the masses markedly.", "The moments are held in their order, which a real crystal may have lost at 300 K. Another order, even of nearly the same energy, can halve or double a heavy mass.", "Values are capped at 50 mₑ. A heavier mass is only rough, and the interpolation's noise can make it far too light.", "The remaining notes are on the crystal's structure and ground state.", "The magnetic orders were compared without spin–orbit coupling, which is strong on Os, and can change which is lowest.", "r²SCAN can choose the wrong magnetic order, or give one to a crystal that really has none."], "caution": "Some of these results are doubtful; see the notes after them.", "structure": {"cell": {"a": 9.358, "b": 8.415, "c": 8.68}, "sites": [["Rb", "4c", 0, 0.198, 0.25], ["Rb", "8e", 0.2703, 0, 0], ["Os", "4c", 0, 0.742, 0.25], ["O", "4c", 0, 0.5262, 0.25], ["O", "8f", 0, 0.1617, 0.5679], ["O", "8g", 0.2004, 0.7388, 0.25]], "relaxed_in": "r²SCAN", "starting_structure": "a guess, made by putting other elements into another crystal's structure, and relaxing or resizing it with learned potentials"}, "values": {"electron_mass_mₑ": 2.9, "electron_masses_by_direction_mₑ": {"along c": 2.2, "along a": 2.2, "along b": 8.9}, "electron_density_of_states_mass_mₑ": 2.7, "effective_density_of_conduction_states_at_300_K_per_cm3": 1.1e+20, "distance_to_the_next_conduction_band_of_its_spin_eV": 0.14, "hole_mass_mₑ": 27, "hole_masses_by_direction_mₑ": {"along a": 18, "along c": 20, "along b": "over 50"}, "hole_density_of_states_mass_mₑ": 15, "effective_density_of_valence_states_at_300_K_per_cm3": 1.5e+21, "distance_to_the_next_valence_band_of_its_spin_eV": 0.0}, "ground_state": {"method": "r²SCAN", "program": "dft", "energy_above_hull_meV_per_atom": 0, "magnetic_order": "antiferromagnetic"}, "notes_on_the_results": {"notes": ["Holes: 17.9 mₑ along a, 20.0 along c and 260 along b, with a harmonic mean of 27.3. Their density-of-states mass, with all bands and valleys, is 15.1 mₑ. At the edge's own wavevector, the next band of its spin lies 0.08 eV lower. Among the states within 0.1 eV of the edge, that vertical distance falls to zero.", "The gap of these bands, 0.20 eV, is well under HSE06's, 1.42, but HSE06 can overstate the gaps of such compounds, so either may be the nearer.", "The real crystal may be a metal, without these band edges.", "The magnetic cell is twice as large as the crystal's primitive cell. That folds the bands, so the next band can be the same one, brought from another wavevector.", "The remaining notes are on the crystal's structure and ground state.", "The ground state's band edges weren't searched for again with spin–orbit coupling, so its gap with that may be too wide.", "Without a U, the gap in r²SCAN of a compound with moments on an open d shell can be several times too narrow."]}, "run_times": {"this_property": ["r²SCAN single point with band energies, 6 runs (36 atoms, 128 k-points, spin-polarised): from 32 s (bands at 1 k-point) to 2.9 min (bands at 320 k-points) on 16 vCPUs (AMD EPYC), summing to 9.6 min.", "BoltzTraP2, band interpolation and Boltzmann transport (36 atoms, 12 bands, 208 irreducible k-points): 4 s on 4 vCPUs (AMD EPYC).", "Together these used 2.6 vCPU-hours."]}}